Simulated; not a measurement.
{"formula": "Fr2Hg3I8", "space_group": "Cm", "property": "orbital make-up of the electronic states", "method": {"name": "r²SCAN+rVV10, with Löwdin's projections of the states", "program": "our DFT code", "known_error": "In our tests on 61 crystals, our DFT code and VASP agreed within 0.05 eV on a centre and 1 point on a share nine times in ten, but another choice of orbitals often changes a share by 10 to 60% of itself, and typically moves a centre by 0.1 eV, or by 0.3 for an early metal's d and 0.7 for a metal's p."}, "notes": ["Our DFT code projects the states on free atoms' orbitals, made orthogonal by Löwdin's method, and our own script averages over energy, so counts and shares are approximate.", "A shell's centre is the mean energy of the middle 80% of its filled states, over all its element's atoms, and its marks are the means around their 10% and 90% points. Its count includes its share of the bonds, so a formally empty shell has one too.", "Energies are from the valence-band top, and states are counted down to −17 eV. A shell may have gaps between its marks, so its centre is a mean and needn't be a level. Weight in a distant band can pull a mark far out, and the centre too.", "The shares of the highest filled and the lowest empty state are means over any states that are degenerate with them. Those within 0.3 eV can differ, since a flatter band nearby can outweigh that state.", "These states are calculated without spin–orbit coupling, which would split Hg 5d and I 5p.", "The remaining notes are on the crystal's structure and ground state.", "Nearly all the compounds of Fr from which the hull is built are copies of like elements' compounds, so a missing competing phase is likelier than usual.", "The gap of a halide in r²SCAN+rVV10 is typically 25 to 35% too narrow, by our tests.", "With spin–orbit coupling a gap in r²SCAN+rVV10 is usually too narrow, so it needn't be nearer the real one than the gap without."], "caution": "Some of these results are doubtful; see the notes after them.", "values": {"filled_shells": {"Hg 5d": {"electrons_per_atom": 10.0, "centre_eV": -6.12, "lower_mark_eV": -6.4, "upper_mark_eV": -5.3}, "I 5p": {"electrons_per_atom": 5.5, "centre_eV": -1.28, "lower_mark_eV": -3.6, "upper_mark_eV": -0.4}}, "shares_within_0.3_eV_of_the_valence_band_top_percent": {"I 5p": 95, "Hg 5d": 3, "the rest": 2}, "shares_within_0.3_eV_of_the_conduction_band_bottom_percent": {"I 5p": 42, "the rest": 58}, "shares_of_the_highest_filled_state_percent": {"I 5p": 95, "Hg 5d": 4, "the rest": 1}, "shares_of_the_lowest_empty_state_percent": {"I 5p": 37, "the rest": 62}}, "structure": {"cell": {"a": 7.395, "b": 22.004, "c": 7.645, "beta": 109.9}, "sites": [["Fr", "4b", 0, 0.1258, 0], ["Hg", "2a", 0.2719, 0, 0.5877], ["Hg", "4b", 0.3928, 0.1951, 0.6536], ["I", "2a", 0.3722, 0, 0.965], ["I", "2a", 0.9137, 0, 0.3268], ["I", "4b", 0.5044, 0.0954, 0.4863], ["I", "4b", 0.4786, 0.3068, 0.5004], ["I", "4b", 0.5138, 0.1958, 1.033]], "relaxed_in": "r²SCAN+rVV10", "starting_structure": "a guess, made by putting other elements into another crystal's structure, with its cell estimated from like compounds, by learned potentials and a fit to DFT's volumes"}, "ground_state": {"method": "r²SCAN+rVV10", "program": "our DFT code", "energy_above_hull_meV_per_atom": 1, "magnetic_order": "none"}, "notes_on_the_results": {"notes": ["The rest of the states lies in shells that aren't named, such as most elements' outer s, or in no orbital, as between the atoms. At the conduction-band bottom it is so large that the named shells are a poor description. Most metals' empty p shells aren't projected on, so their neighbours' counts and shares take in part of that weight.", "The remaining notes are on the crystal's structure and ground state.", "The crystal's relaxation moved far from the starting structure."]}, "run_times": {"this_property": ["Our DFT code, r²SCAN+rVV10 single point with density of states (13 atoms, 4×4×4 k-mesh, 648-point k-mesh for the density of states): 4.2 min on 16 vCPUs (Intel Xeon)."]}}